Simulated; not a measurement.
{"formula": "Pd8Au2In", "space_group": "C2/m", "property": "plasma frequency and Fermi velocity", "method": {"name": "r²SCAN", "program": "The DFT code and BoltzTraP2 26.3.1", "known_error": "In our tests on 28 metals, its plasma frequencies missed the measured ones by 13% in the median and were mostly too high, most of all in the magnets Fe and FeSn, at 1.7 and 2.6 times the measured."}, "notes": ["BoltzTraP2 interpolated the bands from 15425 irreducible k-points. The sums over the Fermi surface are at 300 K, without spin–orbit coupling. The plasma frequency is Drude's, unscreened. All electrons are taken to have one mean free path λ, which isn't calculated. Correlations that make electrons heavier are left out."], "values": {"plasma_frequency_eV": 4.32, "rms_fermi_velocity_1e5_m_per_s": 3.85, "resistivity_times_mean_free_path_1e-16_ohm_m2": 12.9, "lowest_plasma_frequency_eV": 3.87, "highest_plasma_frequency_eV": 4.8, "resistivity_times_mean_free_path_along_best_axis_1e-16_ohm_m2": 11.9, "resistivity_times_mean_free_path_along_worst_axis_1e-16_ohm_m2": 15.1}, "structure": {"cell": {"a": 14.271, "b": 3.979, "c": 6.352, "beta": 106.26}, "sites": [["Pd", "4i", 0.089, 0, 0.453], ["Pd", "4i", 0.1811, 0, 0.9087], ["Pd", "4i", 0.3648, 0, 0.8211], ["Pd", "4i", 0.4547, 0, 0.2741], ["Au", "4i", 0.2737, 0, 0.3613], ["In", "2a", 0, 0, 0]], "relaxed_in": "r²SCAN", "starting_structure": "a guess, made by putting other elements into another crystal's structure, and relaxing or resizing it with learned potentials"}, "ground_state": {"method": "r²SCAN", "program": "dft", "energy_above_hull_meV_per_atom": 0, "magnetic_order": "none"}, "notes_on_the_results": {"notes": ["The plasma frequency is 4.80 eV at 23° from [101], 4.23 along b and 3.87 at 20° from [10−1], with a root mean square of 4.32. On their own k-mesh, these sums have 0.76 states per eV and atom at the Fermi level.", "The resistivity times λ is 11.9 × 10⁻¹⁶ Ω m² at 19° from [101], 12.1 along b and 15.1 at 24° from [10−1], with a harmonic mean of 12.9."]}, "run_times": {"this_property": ["r²SCAN single point with band energies, 40 runs (11 atoms, 240 k-points): from 12 s (bands at 128 k-points) to 35 s (bands at 857 k-points) on 16 vCPUs (AMD EPYC), summing to 18 min.", "BoltzTraP2, band interpolation and Boltzmann transport, 4 runs (11 atoms): from 8 s (10 bands, 128 irreducible k-points) to 53 s (10 bands, 2,646 irreducible k-points) on 4 vCPUs (AMD EPYC), summing to 85 s.", "BoltzTraP2, band interpolation and Boltzmann transport, 2 runs (11 atoms, 10 bands): 2.7 min (7,352 irreducible k-points) and 16 min (15,425 irreducible k-points) on 32 vCPUs (AMD EPYC).", "Together these used 15 vCPU-hours."]}}